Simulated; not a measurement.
{"series": "Wet etching by HF₂⁻, with 6 further water molecules: SiF₃ bound to another Si through O", "what_changes": "the group that leaves", "about": "These values are gathered from the members' own records, and the series may have further members that aren't given here. A pair of members is compared in the methods that have both. The methods disagree on it if two put it in opposite orders, each by more than any stated margin, and it's otherwise too close to tell if one is within that margin. Signs are counted likewise. A percentage is null where the mean size is within the margin. Agreement between methods doesn't show that they're right.", "quantities": [{"quantity": "the free-energy barrier at 25 °C, in kJ/mol, as the largest rise from the separate reactants, their complex or an intermediate", "methods_and_checks": ["Each cluster is a free molecule, whose name gives the bond that breaks after a dash, or as atoms 1 and 2 of its SMILES, and one step's rate isn't a film's etch rate. The functionals' values are def2-TZVPD single points by PySCF 2.15.1, in SMD water unless another continuum is named, on B3LYP-D4's structures, which a learned potential proposed, and with B3LYP-D4's vibrations. Any CCSD(T) is Psi4 1.11's DLPNO, with MP2's correction to the basis limit and ωB97M-V's solvation. The separate reactants are the cluster alone, and the etchant with its waters, each at 1 mol/L but for water, which is pure. Every method's barrier is along the path whose top is the lowest found by ωB97M-V, though it may start from a minimum beside that path, and every method's highest free energy is on that same path, which needn't be the lowest by the other methods. These calculations missed their check against measurements. ωB97M-V's barriers are 13 kJ/mol (17%) off on average for molecules in water, and order 49 of 53 clearly different pairs rightly, but its differences are about as far off as the measured ones are large. Against films' etch rates it's 27 kJ/mol (30%) off for Si, Ge and their compounds, and 44 (54%) too low for metals' oxides. It orders only 24 of 35 clear pairs of films rightly, and wrongly makes nitride faster than silica in dilute HF, and Ge slower than Si in H₂O₂."], "members": [{"member": "SiF₃–OSiH₃", "note": "Associative.", "ωB97M-V": 29.4, "PBE0-D3(BJ)": 36.3, "r²SCAN-D4": 31.5, "LC-ωPBE-D3(BJ)": 31.8, "ωB97M-V in C-PCM": 35.3}, {"member": "SiF₃–OSi(OH)₃", "note": "Associative.", "ωB97M-V": 28.5, "PBE0-D3(BJ)": 27.1, "r²SCAN-D4": 29.8, "LC-ωPBE-D3(BJ)": 32.8, "ωB97M-V in C-PCM": 27.3}], "agreement": {"margin": 4.0, "all methods": {"on_each_member's_sign": {"agree": 2, "disagree": 0}, "on_each_pair's_order": {"agree": 0, "disagree": 0, "too_close_to_tell": 1}}, "PBE0-D3(BJ) against ωB97M-V": {"on_each_member's_sign": {"agree": 2, "disagree": 0}, "on_each_pair's_order": {"agree": 0, "disagree": 0, "too_close_to_tell": 1}, "mean_difference": 2.75, "mean_absolute_difference_as_percent_of_the_mean_size": 14.3, "mean_absolute_difference_in_changes_between_members_as_percent_of_their_mean_size": null}, "r²SCAN-D4 against ωB97M-V": {"on_each_member's_sign": {"agree": 2, "disagree": 0}, "on_each_pair's_order": {"agree": 0, "disagree": 0, "too_close_to_tell": 1}, "mean_difference": 1.7, "mean_absolute_difference_as_percent_of_the_mean_size": 5.9, "mean_absolute_difference_in_changes_between_members_as_percent_of_their_mean_size": null}, "LC-ωPBE-D3(BJ) against ωB97M-V": {"on_each_member's_sign": {"agree": 2, "disagree": 0}, "on_each_pair's_order": {"agree": 0, "disagree": 0, "too_close_to_tell": 1}, "mean_difference": 3.35, "mean_absolute_difference_as_percent_of_the_mean_size": 11.6, "mean_absolute_difference_in_changes_between_members_as_percent_of_their_mean_size": null}, "ωB97M-V in C-PCM against ωB97M-V": {"on_each_member's_sign": {"agree": 2, "disagree": 0}, "on_each_pair's_order": {"agree": 0, "disagree": 0, "too_close_to_tell": 1}, "mean_difference": 2.35, "mean_absolute_difference_as_percent_of_the_mean_size": 12.3, "mean_absolute_difference_in_changes_between_members_as_percent_of_their_mean_size": null}}}, {"quantity": "the path's highest free energy above the separate reactants at 25 °C, in kJ/mol", "methods_and_checks": ["Each cluster is a free molecule, whose name gives the bond that breaks after a dash, or as atoms 1 and 2 of its SMILES, and one step's rate isn't a film's etch rate. The functionals' values are def2-TZVPD single points by PySCF 2.15.1, in SMD water unless another continuum is named, on B3LYP-D4's structures, which a learned potential proposed, and with B3LYP-D4's vibrations. Any CCSD(T) is Psi4 1.11's DLPNO, with MP2's correction to the basis limit and ωB97M-V's solvation. The separate reactants are the cluster alone, and the etchant with its waters, each at 1 mol/L but for water, which is pure. Every method's barrier is along the path whose top is the lowest found by ωB97M-V, though it may start from a minimum beside that path, and every method's highest free energy is on that same path, which needn't be the lowest by the other methods. These calculations missed their check against measurements. ωB97M-V's barriers are 13 kJ/mol (17%) off on average for molecules in water, and order 49 of 53 clearly different pairs rightly, but its differences are about as far off as the measured ones are large. Against films' etch rates it's 27 kJ/mol (30%) off for Si, Ge and their compounds, and 44 (54%) too low for metals' oxides. It orders only 24 of 35 clear pairs of films rightly, and wrongly makes nitride faster than silica in dilute HF, and Ge slower than Si in H₂O₂."], "members": [{"member": "SiF₃–OSiH₃", "ωB97M-V": 29.4, "PBE0-D3(BJ)": 36.3, "r²SCAN-D4": 31.5, "LC-ωPBE-D3(BJ)": 31.8, "ωB97M-V in C-PCM": 35.3}, {"member": "SiF₃–OSi(OH)₃", "ωB97M-V": 18.7, "PBE0-D3(BJ)": 20.2, "r²SCAN-D4": 18.1, "LC-ωPBE-D3(BJ)": 20.9, "ωB97M-V in C-PCM": 17.5}], "agreement": {"margin": 4.0, "all methods": {"on_each_member's_sign": {"agree": 2, "disagree": 0}, "on_each_pair's_order": {"agree": 1, "disagree": 0}}, "PBE0-D3(BJ) against ωB97M-V": {"on_each_member's_sign": {"agree": 2, "disagree": 0}, "on_each_pair's_order": {"agree": 1, "disagree": 0}, "mean_difference": 4.2, "mean_absolute_difference_as_percent_of_the_mean_size": 17.5, "mean_absolute_difference_in_changes_between_members_as_percent_of_their_mean_size": 50.5}, "r²SCAN-D4 against ωB97M-V": {"on_each_member's_sign": {"agree": 2, "disagree": 0}, "on_each_pair's_order": {"agree": 1, "disagree": 0}, "mean_difference": 0.75, "mean_absolute_difference_as_percent_of_the_mean_size": 5.6, "mean_absolute_difference_in_changes_between_members_as_percent_of_their_mean_size": 25.2}, "LC-ωPBE-D3(BJ) against ωB97M-V": {"on_each_member's_sign": {"agree": 2, "disagree": 0}, "on_each_pair's_order": {"agree": 1, "disagree": 0}, "mean_difference": 2.3, "mean_absolute_difference_as_percent_of_the_mean_size": 9.6, "mean_absolute_difference_in_changes_between_members_as_percent_of_their_mean_size": 1.9}, "ωB97M-V in C-PCM against ωB97M-V": {"on_each_member's_sign": {"agree": 2, "disagree": 0}, "on_each_pair's_order": {"agree": 1, "disagree": 0}, "mean_difference": 2.35, "mean_absolute_difference_as_percent_of_the_mean_size": 14.8, "mean_absolute_difference_in_changes_between_members_as_percent_of_their_mean_size": 66.4}}}]}